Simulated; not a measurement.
{"material": "P4₂/mnm ZnF₂(100) on F-43m AlAs(110)", "family": "junctions of semiconductors and insulators", "design": {"substrate": "AlAs", "film": "ZnF2", "fit": 1}, "method": "One abrupt interface between two stoichiometric slabs in vacuum, at 0 K, with the film strained to the substrate. Indices are on the axes of each space group's standard setting. Each crystal was relaxed beforehand in r²SCAN+rVV10 in VASP. The learned potential PET-MAD ranked its faces and endings, and with D3 chose the arrangement, and but for magnetic metals and some other magnets set the film's thinning and inner displacements and each slab's far face, which DFT holds as they are. r²SCAN+rVV10 in our DFT code (PAW, 480 eV, dipole correction) relaxed up to 6 Å on each side of the interface, and the same atoms of each slab alone, for up to three pairs of endings. The values are those of the pair with the highest work of separation less the cost of its two cuts, which is the potential's less what the bare slabs gain in DFT. Band edges are those of the unstrained bulk crystals in HSE06, plus any spin–orbit shift from r²SCAN in VASP, lined up by the atoms' potentials in each slab's middle, and followed to the interface along any field there.", "check_against_measurements": {"summary": "The valence offsets were compared with published measurements on 103 pairs, whatever face was measured, and the conduction offsets on 40, many of them derived from measured gaps. They were 0.91 and 0.93 eV off (root mean square). Half of the valence offsets were within 0.38 eV, but 19 missed by over 1 eV, and the worst by 3.9 eV. Sorted afterwards, those with a face that is said to be made neutral by a partly filled plane, or with a warning of a field, did no better than predicting no change, and those with a gap of over 6 eV were about 1.2 eV off. The work and the dipole are unchecked. About a fifth of the library was added after this comparison: most of its magnets, ordered alloys and semimetals, every crystal of over 24 atoms, and those with Pr, Nd or a noble gas.", "properties": {"valence offset": {"bar": "missed, with a mean error in a change of 0.92 eV, against a bar of 0.35 and 1.76 for predicting no change", "least_change_taken_as_resolved": "0.95 eV"}, "conduction offset": {"bar": "missed, with a mean error in a change of 0.70 eV, against a bar of 0.35 and 1.42 for predicting no change", "least_change_taken_as_resolved": "0.95 eV"}}}, "known_limit": "Our DFT code often warns that a k-mesh, which is shifted off Γ, lacks the crystal's symmetry. For 107 bulk crystals with that warning, the HSE06 gaps were within 0.1 eV of VASP's. Its effect on the slabs is untested.", "warnings": ["Nothing tests how far the two crystals would react in time, or whether this interface could be grown. Other faces, endings or oxygen contents can give very different values."], "caution": "Some of these results are doubtful; see the notes after them.", "substrate": {"formula": "AlAs", "space_group": "F-43m", "lattice_lengths_A": [5.667, 5.667, 5.667], "face": "(110)", "cells_in_the_ending": 1, "outer_planes_before_relaxing": "AlAs, AlAs at 2.0 Å", "on_the_relaxed_bare_face": "each element's outermost atom lies at a depth of 0.0 Å for As and 0.7 Å for Al", "hse06_gap_eV": 1.98, "r2scan_rvv10_gap_without_spin_orbit_coupling_eV": 1.76, "spin_orbit_coupling_included": true, "bare_ionisation_energy_eV": 5.74, "bare_electron_affinity_eV": 3.76}, "film": {"formula": "ZnF2", "space_group": "P4_2/mnm", "lattice_lengths_A": [4.683, 4.683, 3.132], "face": "(100)", "cells_in_the_ending": 1, "outer_planes_before_relaxing": "F, Zn at 0.9 Å, F at 1.8 Å, F at 2.3 Å", "on_the_relaxed_bare_face": "each element's outermost atom lies at a depth of 0.0 Å for F and 0.9 Å for Zn", "note": "The lattice lengths are the unstrained crystal's, and the bare levels the strained film's.", "hse06_gap_eV": 6.15, "r2scan_rvv10_gap_without_spin_orbit_coupling_eV": 4.2, "spin_orbit_coupling_included": true, "bare_ionisation_energy_eV": 10.16, "bare_electron_affinity_eV": 4.0}, "fit": "3 cells of ZnF₂(100) on 2 of AlAs(110), with [01-1] along [001], in 45.4 Å² and 108 atoms; the film is strained by +4.5% and −1.2% in the plane and −2.1% along its normal", "values": {"valence_offset_eV": -5.14, "conduction_offset_eV": -0.97, "work_of_separation_J_per_m2": 1.59, "shortest_distance_across_A": 1.76, "interface_dipole_eV": -0.73, "alignment": "staggered (type II), with the lower conduction edge in ZnF₂ and the higher valence edge in AlAs"}, "standard_errors": {}, "definitions": {"valence_offset_eV": "The film's valence edge less the substrate's.", "conduction_offset_eV": "The film's conduction edge less the substrate's.", "work_of_separation_J_per_m2": "The energy to part the interface into two relaxed slabs, with the film still strained.", "shortest_distance_across_A": "The shortest distance between an atom of the substrate and one of the film.", "interface_dipole_eV": "How far joining raises the film's levels against the substrate's, from where a common vacuum level puts them."}, "search": ["the learned potential PET-MAD, with D3's dispersion, relaxed 32 placings, and has a work of separation of 1.71 J/m² for this one", "AlAs ends, before relaxing and in one cell of its face, in AlAs, AlAs at 2.0 Å", "ZnF₂ ends, before relaxing and in one cell of its face, in F, Zn at 0.9 Å, F at 1.8 Å, F at 2.3 Å"], "other_endings": [], "bonding": "shortest distance across 1.76 Å (F–Al, the film's atom first); contacts within 1.17 times their covalent radii and 0.7 Å of both atoms' shortest: F–Al 6.6 per nm² at 1.76–1.80 Å, Zn–As 4.4 per nm² at 2.33 Å", "structure": {"cell_A": [[0.0, 5.667, 0.0], [-8.015, 0.0, 0.0], [0.0, 0.0, 50.4]], "symbols": "Al As Al As Al As Al As Al As Al As Al As Al As Al As Al As Al As Al As Al As Al As Al As Al As Al As Al As F Zn F F Zn F F Zn F F Zn F F Zn F F Zn F F Zn F F Zn F F Zn F F Zn F F Zn F F Zn F F Zn F F Zn F F Zn F F Zn F F Zn F F Zn F F Zn F F Zn F F Zn F F Zn F F Zn F F Zn F", "substrate_atoms": 36, "positions_from_the_learned_potential_A": [[-4.01, 5.24, 8.11], [-2.01, 4.08, 7.43], [-2.0, 2.85, 9.55], [-4.01, 1.43, 9.66], [-4.01, 5.65, 11.67], [-2.0, 4.22, 11.63], [-2.0, 2.83, 13.65], [-4.01, 1.42, 13.65], [-4.01, 0.0, 15.65], [-2.0, 4.25, 15.65], [-2.0, 2.83, 17.66], [-4.01, 1.42, 17.66], [-4.01, 5.65, 19.67], [-2.0, 4.25, 19.64], [-2.03, 2.81, 21.65], [-4.01, 1.41, 21.64], [-4.08, 0.33, 23.84], [-2.12, 4.3, 23.55], [-0.0, 5.24, 8.11], [-6.01, 4.08, 7.43], [-6.01, 2.85, 9.55], [-0.0, 1.43, 9.66], [-8.01, 5.65, 11.67], [-6.01, 4.22, 11.63], [-6.01, 2.83, 13.65], [0.0, 1.42, 13.65], [0.0, 0.0, 15.65], [-6.01, 4.25, 15.65], [-6.01, 2.83, 17.66], [-8.01, 1.42, 17.66], [-8.01, 5.66, 19.65], [-6.02, 4.24, 19.65], [-5.98, 2.83, 21.68], [-8.01, 1.43, 21.63], [-0.03, 5.53, 23.5], [-5.95, 4.31, 23.6], [-7.54, 1.33, 42.97], [-0.54, 2.73, 42.04], [-6.62, 2.65, 41.16], [-1.31, 1.66, 40.58], [-0.52, 5.62, 39.7], [-7.73, 3.93, 38.8], [-7.72, 1.1, 38.3], [-0.52, 2.78, 37.4], [-6.68, 2.57, 36.5], [-1.34, 1.63, 36.02], [-0.52, 5.61, 35.11], [-7.72, 3.93, 34.21], [-7.72, 1.1, 33.73], [-0.52, 2.78, 32.82], [-6.68, 2.57, 31.92], [-1.34, 1.63, 31.43], [-0.52, 5.61, 30.53], [-7.68, 3.97, 29.57], [-7.83, 1.0, 28.89], [-0.55, 2.84, 28.35], [-6.69, 2.32, 27.09], [-1.41, 1.9, 26.86], [-0.24, 0.34, 26.77], [-0.03, 0.92, 24.89], [-2.2, 3.22, 42.97], [-3.21, 4.62, 42.04], [-1.28, 4.54, 41.16], [-3.99, 3.55, 40.58], [-3.19, 1.84, 39.7], [-2.38, 0.15, 38.8], [-2.38, 2.98, 38.3], [-3.19, 4.67, 37.4], [-1.34, 4.46, 36.5], [-4.01, 3.52, 36.02], [-3.19, 1.83, 35.11], [-2.37, 0.15, 34.21], [-2.37, 2.98, 33.73], [-3.19, 4.67, 32.82], [-1.34, 4.46, 31.92], [-4.01, 3.52, 31.43], [-3.19, 1.83, 30.53], [-2.33, 0.19, 29.56], [-2.41, 3.06, 29.14], [-3.25, 4.64, 28.2], [-1.36, 4.48, 27.22], [-3.94, 3.4, 26.61], [-2.37, 2.93, 25.42], [-2.8, 1.12, 24.77], [-4.87, 5.11, 42.97], [-5.89, 0.84, 42.04], [-3.95, 0.76, 41.16], [-6.66, 5.44, 40.58], [-5.86, 3.73, 39.7], [-5.05, 2.04, 38.8], [-5.05, 4.87, 38.3], [-5.86, 0.89, 37.4], [-4.01, 0.69, 36.5], [-6.68, 5.41, 36.02], [-5.86, 3.72, 35.11], [-5.05, 2.04, 34.21], [-5.05, 4.87, 33.73], [-5.86, 0.89, 32.82], [-4.01, 0.69, 31.92], [-6.68, 5.41, 31.43], [-5.86, 3.72, 30.53], [-5.06, 2.04, 29.55], [-5.01, 4.84, 29.17], [-5.63, 0.83, 28.12], [-3.92, 0.53, 27.26], [-6.57, 5.16, 26.97], [-5.72, 3.16, 25.62], [-5.22, 1.3, 24.8]], "relaxed_positions_A": [[-4.01, 5.24, 8.11], [-2.01, 4.08, 7.43], [-2.0, 2.85, 9.55], [-4.01, 1.43, 9.66], [-4.01, 5.65, 11.67], [-2.0, 4.22, 11.63], [-2.0, 2.83, 13.65], [-4.01, 1.42, 13.65], [-4.01, 0.0, 15.65], [-2.0, 4.25, 15.65], [-2.0, 2.83, 17.66], [-4.01, 1.42, 17.66], [-4.01, 5.67, 19.67], [-2.01, 4.26, 19.65], [-2.04, 2.83, 21.65], [-4.01, 1.41, 21.67], [-4.08, 0.33, 23.88], [-2.11, 4.32, 23.59], [-0.0, 5.24, 8.11], [-6.01, 4.08, 7.43], [-6.01, 2.85, 9.55], [-0.0, 1.43, 9.66], [-8.01, 5.65, 11.67], [-6.01, 4.22, 11.63], [-6.01, 2.83, 13.65], [0.0, 1.42, 13.65], [0.0, 0.0, 15.65], [-6.01, 4.25, 15.65], [-6.01, 2.83, 17.66], [-8.01, 1.42, 17.66], [-8.02, 5.67, 19.64], [-6.02, 4.26, 19.66], [-5.98, 2.84, 21.66], [-8.02, 1.45, 21.61], [-0.02, 5.57, 23.47], [-5.95, 4.32, 23.62], [-7.53, 1.31, 42.96], [-0.53, 2.71, 42.04], [-6.61, 2.63, 41.15], [-1.3, 1.63, 40.57], [-0.51, 5.59, 39.69], [-7.71, 3.91, 38.8], [-7.71, 1.07, 38.29], [-0.51, 2.76, 37.4], [-6.67, 2.55, 36.49], [-1.32, 1.61, 36.01], [-0.51, 5.59, 35.11], [-7.7, 3.91, 34.2], [-7.7, 1.07, 33.72], [-0.51, 2.76, 32.81], [-6.67, 2.55, 31.91], [-1.32, 1.61, 31.42], [-0.51, 5.59, 30.52], [-7.68, 3.92, 29.63], [-7.8, 1.01, 28.99], [-0.5, 2.81, 28.33], [-6.68, 2.35, 27.16], [-1.4, 1.86, 26.9], [-0.29, 0.28, 26.65], [-0.01, 0.97, 24.87], [-2.18, 3.2, 42.96], [-3.2, 4.6, 42.04], [-1.27, 4.52, 41.15], [-3.97, 3.52, 40.57], [-3.18, 1.81, 39.69], [-2.37, 0.13, 38.8], [-2.37, 2.96, 38.29], [-3.18, 4.64, 37.4], [-1.32, 4.44, 36.49], [-3.99, 3.5, 36.01], [-3.18, 1.81, 35.11], [-2.36, 0.13, 34.2], [-2.36, 2.96, 33.72], [-3.18, 4.64, 32.81], [-1.32, 4.44, 31.91], [-3.99, 3.5, 31.42], [-3.18, 1.81, 30.52], [-2.35, 0.13, 29.62], [-2.37, 3.03, 29.18], [-3.25, 4.6, 28.2], [-1.35, 4.46, 27.28], [-3.94, 3.38, 26.67], [-2.37, 2.92, 25.43], [-2.81, 1.1, 24.85], [-4.85, 5.09, 42.96], [-5.87, 0.82, 42.04], [-3.94, 0.74, 41.15], [-6.64, 5.41, 40.57], [-5.85, 3.7, 39.69], [-5.04, 2.02, 38.8], [-5.04, 4.85, 38.29], [-5.85, 0.87, 37.4], [-3.99, 0.66, 36.49], [-6.67, 5.38, 36.01], [-5.85, 3.7, 35.11], [-5.03, 2.02, 34.2], [-5.03, 4.85, 33.72], [-5.85, 0.87, 32.81], [-3.99, 0.66, 31.91], [-6.67, 5.38, 31.42], [-5.85, 3.7, 30.52], [-5.06, 2.01, 29.6], [-5.01, 4.83, 29.2], [-5.65, 0.83, 28.12], [-3.9, 0.54, 27.34], [-6.63, 5.17, 27.03], [-5.72, 3.12, 25.6], [-5.22, 1.27, 24.9]], "largest_force_eV_per_A": 0.035}, "notes_on_the_results": {"warnings": ["The joined cell has rearranged, moving an atom of F in ZnF₂ by 2.8 Å, and another search could end elsewhere.", "The crystals have begun to react or mix, and the values include that. These atoms have lost at least half of their shortest bonds to their own crystal, and are bonded to the other: 3 F of ZnF₂ (from Zn to Al)."]}, "run_times": ["structure search with the learned potential PET-MAD and D3 (108 atoms): 218 s on 16 vCPUs (AMD EPYC).", "r²SCAN+rVV10 potentials and edges of a bulk crystal in our DFT code, 2 runs (2 to 6 atoms): 4 to 5 s each on 16 vCPUs (AMD EPYC).", "HSE06 band edges of a bulk crystal in our DFT code, 2 runs (2 to 6 atoms): 6 to 7 s each on 16 vCPUs (AMD EPYC).", "r²SCAN+rVV10 relaxation of a slab in our DFT code, 3 runs (36 to 108 atoms): 53 to 158 s each on 16 vCPUs (AMD EPYC).", "r²SCAN+rVV10 single point of a slab in our DFT code, 3 runs (36 to 108 atoms): 20 to 131 s each on 16 vCPUs (AMD EPYC)."]}